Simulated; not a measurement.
{"formula": "KCm(NH2)4", "space_group": "C2/c", "property": "magnetic ground state among collinear orders", "method": {"name": "r²SCAN", "program": "dft", "known_error": "On compounds of Ce, Yb and the actinides in our tests, it told rightly whether a magnet has a net moment or is an antiferromagnet in 29 of 41, and gave moments to 30 of 43 that have no magnetic order."}, "notes": ["The moments are spins alone, and a site's is that within a sphere whose radius is about 0.4 of its atom's shortest bond.", "The values with spin–orbit coupling rest on a further run, with no atom moved and the spins started along c. All the others leave it out.", "Nearly all the compounds of Cm from which the hull is built are copies of like elements' compounds, so a missing competing phase is likelier than usual.", "The gap in r²SCAN is typically 20 to 30% too narrow, by our tests.", "With spin–orbit coupling a gap in r²SCAN is usually too narrow, so it needn't be nearer the real one than the gap without."], "caution": "Some of these results are doubtful; see the notes after them.", "structure": {"cell": {"a": 7.331, "b": 16.832, "c": 6.042, "beta": 120.74}, "sites": [["K", "4e", 0, 0.1941, 0.25], ["Cm", "4e", 0, 0.431, 0.25], ["N", "8f", 0.2163, 0.3311, 0.2061], ["N", "8f", 0.2195, 0.453, 0.718], ["H", "8f", 0.1317, 0.0234, 0.1982], ["H", "8f", 0.1358, 0.1533, 0.755], ["H", "8f", 0.1537, 0.3034, 0.0317], ["H", "8f", 0.2211, 0.4166, 0.8543]], "relaxed_in": "r²SCAN", "starting_structure": "a guess, made by putting other elements into another crystal's structure, with its cell estimated from like compounds, by learned potentials and a fit to DFT's volumes"}, "values": {"magnetic_order": "antiferromagnetic", "kind_of_order_is_decided_in_this_method": true, "net_moment_μB_per_formula_unit": 0.0, "site_moments_μB": {"Cm": [6.46, -6.46]}, "with_spin_orbit": {"sizes_of_spin_moments_μB": {"Cm": 6.28}}, "without_it_on_the_same_k_points": {"sizes_of_spin_moments_μB": {"Cm": 6.46}}, "list_of_orders": [{"order": "spins opposed in all of the Cm–Cm pairs at 3.81 Å, none at 6.71 Å, all at 6.75 Å and none at 6.95 Å", "energy_meV_per_magnetic_atom": -6.5}, {"order": "spins opposed in all of the Cm–Cm pairs at 3.81 Å, all at 6.71 Å, none at 6.75 Å and half at 6.95 Å", "energy_meV_per_magnetic_atom": -6.5}, {"order": "the ground state's order (spins opposed in all of the Cm–Cm pairs at 3.81 Å, none at 6.71 Å, all at 6.75 Å and all at 6.95 Å)", "energy_meV_per_magnetic_atom": -6.4}, {"order": "spins opposed in half of the Cm–Cm pairs at 3.81 Å, none at 6.71 Å, half at 6.75 Å and all at 6.95 Å", "energy_meV_per_magnetic_atom": -3.3}, {"order": "parallel spins", "energy_meV_per_magnetic_atom": 0}]}, "ground_state": {"method": "r²SCAN", "program": "dft", "energy_above_hull_meV_per_atom": 0}, "notes_on_the_results": {"notes": ["By their coarse meshes of k-points, the list's energies can be several meV off.", "Spins are opposed in all of the Cm–Cm pairs at 3.81 Å. The spins form alternating (001) layers, 2.6 Å apart.", "This is the lowest state found from nine collinear starts. The list's distances and energies, per Cm, are from rougher runs with fewer k-points, on the structure relaxed from parallel spins. With the full k-points, and relaxed only where that promised a gain, this state lies 6.4 meV per Cm below parallel spins. Relaxing this order promised next to no gain, so its structure is the one to which the parallel start relaxed. The list leaves out further states, from −3.3 up."]}}